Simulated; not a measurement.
{"material": "I4₁/amd HfSiO₄(101) on P-3m1 HfS₂(0001)", "family": "junctions of semiconductors and insulators", "design": {"substrate": "HfS2", "film": "HfSiO4", "fit": 1}, "method": "One abrupt interface between two stoichiometric slabs in vacuum, at 0 K, with the film strained to the substrate. Indices are on the axes of each space group's standard setting. Each crystal was relaxed beforehand in r²SCAN+rVV10 in VASP. The learned potential PET-MAD ranked its faces and endings, and with D3 chose the arrangement, and but for magnetic metals and some other magnets set the film's thinning and inner displacements and each slab's far face, which DFT holds as they are. r²SCAN+rVV10 in our DFT code (PAW, 480 eV, dipole correction) relaxed up to 6 Å on each side of the interface, and the same atoms of each slab alone, for up to three pairs of endings. The values are those of the pair with the highest work of separation less the cost of its two cuts, which is the potential's less what the bare slabs gain in DFT. Band edges are those of the unstrained bulk crystals in HSE06, plus any spin–orbit shift from r²SCAN in VASP, lined up by the atoms' potentials in each slab's middle, and followed to the interface along any field there.", "check_against_measurements": {"summary": "The valence offsets were compared with published measurements on 103 pairs, whatever face was measured, and the conduction offsets on 40, many of them derived from measured gaps. They were 0.91 and 0.93 eV off (root mean square). Half of the valence offsets were within 0.38 eV, but 19 missed by over 1 eV, and the worst by 3.9 eV. Sorted afterwards, those with a face that is said to be made neutral by a partly filled plane, or with a warning of a field, did no better than predicting no change, and those with a gap of over 6 eV were about 1.2 eV off. The work and the dipole are unchecked. About a fifth of the library was added after this comparison: most of its magnets, ordered alloys and semimetals, every crystal of over 24 atoms, and those with Pr, Nd or a noble gas.", "properties": {"valence offset": {"bar": "missed, with a mean error in a change of 0.92 eV, against a bar of 0.35 and 1.76 for predicting no change", "least_change_taken_as_resolved": "0.95 eV"}, "conduction offset": {"bar": "missed, with a mean error in a change of 0.70 eV, against a bar of 0.35 and 1.42 for predicting no change", "least_change_taken_as_resolved": "0.95 eV"}}}, "warnings": ["Nothing tests how far the two crystals would react in time, or whether this interface could be grown. Other faces, endings or oxygen contents can give very different values."], "substrate": {"formula": "HfS2", "space_group": "P-3m1", "lattice_lengths_A": [3.63, 3.63, 5.885], "face": "(0001)", "cells_in_the_ending": 1, "outer_planes_before_relaxing": "S, Hf at 1.4 Å, S at 2.9 Å", "on_the_relaxed_bare_face": "each element's outermost atom lies at a depth of 0.0 Å for S and 1.4 Å for Hf", "hse06_gap_eV": 1.85, "r2scan_rvv10_gap_without_spin_orbit_coupling_eV": 1.33, "spin_orbit_coupling_included": true, "bare_ionisation_energy_eV": 6.81, "bare_electron_affinity_eV": 4.96}, "film": {"formula": "HfSiO4", "space_group": "I4_1/amd", "lattice_lengths_A": [6.557, 6.557, 5.963], "face": "(101)", "cells_in_the_ending": 1, "outer_planes_before_relaxing": "Hf, O₃ at 0.4 Å, SiO at 1.1 Å, SiO at 2.2 Å", "on_the_relaxed_bare_face": "each element's outermost atom lies at a depth of 0.0 Å for O, 0.3 Å for Hf and 0.9 Å for Si", "note": "The lattice lengths are the unstrained crystal's, and the bare levels the strained film's.", "hse06_gap_eV": 7.29, "r2scan_rvv10_gap_without_spin_orbit_coupling_eV": 6.06, "spin_orbit_coupling_included": true, "bare_ionisation_energy_eV": 7.5, "bare_electron_affinity_eV": 0.21}, "fit": "3 cells of HfSiO₄(101) on 7 of HfS₂(0001), with [010] along [1-100], in 79.9 Å² and 264 atoms; the film is strained by −4.1% and −4.4% in the plane and +3.6% along its normal", "values": {"valence_offset_eV": 0.04, "conduction_offset_eV": 5.48, "work_of_separation_J_per_m2": 0.5, "shortest_distance_across_A": 2.78, "interface_dipole_eV": 0.73, "alignment": "between types I and II, as the two valence edges are nearly level"}, "standard_errors": {}, "definitions": {"valence_offset_eV": "The film's valence edge less the substrate's.", "conduction_offset_eV": "The film's conduction edge less the substrate's.", "work_of_separation_J_per_m2": "The energy to part the interface into two relaxed slabs, with the film still strained.", "shortest_distance_across_A": "The shortest distance between an atom of the substrate and one of the film.", "interface_dipole_eV": "How far joining raises the film's levels against the substrate's, from where a common vacuum level puts them."}, "search": ["the learned potential PET-MAD, with D3's dispersion, relaxed 32 placings, and has a work of separation of 0.67 J/m² for this one", "HfS₂ ends, before relaxing and in one cell of its face, in S, Hf at 1.4 Å, S at 2.9 Å", "HfSiO₄ ends, before relaxing and in one cell of its face, in Hf, O₃ at 0.4 Å, SiO at 1.1 Å, SiO at 2.2 Å"], "other_endings": [], "bonding": "shortest distance across 2.78 Å (Hf–S, the film's atom first); contacts within 1.17 times their covalent radii and 0.7 Å of both atoms' shortest: Hf–S 3.8 per nm² at 2.78–2.98 Å", "structure": {"cell_A": [[0.0, 6.287, 0.0], [-12.704, -3.144, 0.0], [0.0, 0.0, 57.6]], "symbols": "S Hf S S Hf S S Hf S S Hf S S Hf S S Hf S S Hf S S Hf S S Hf S S Hf S S Hf S S Hf S S Hf S S Hf S S Hf S S Hf S S Hf S S Hf S S Hf S S Hf S S Hf S S Hf S S Hf S S Hf S S Hf S S Hf S S Hf S S Hf S Hf O O O O Si Si O O O O Hf Hf O O O O Si Si O O O O Hf Hf O O O O Si Si O O O O Hf Hf O O O O Si Si O O O O Hf Hf O O O O Si Si O O O O Hf Hf O O O O Si Si O O O O Hf Hf O O O O Si Si O O O O Hf Hf O O O O Si Si O O O O Hf Hf O O O O Si Si O O O O Hf Hf O O O O Si Si O O O O Hf Hf O O O O Si Si O O O O Hf Hf O O O O Si Si O O O O Hf Hf O O O O Si Si O O O O Hf Hf O O O O Si Si O O O O Hf Hf O O O O Si Si O O O O Hf", "substrate_atoms": 84, "positions_from_the_learned_potential_A": [[-9.08, 1.04, 6.52], [-10.89, -0.01, 7.96], [-10.89, 2.09, 9.4], [-9.07, 1.05, 12.41], [-10.89, -0.0, 13.84], [-10.89, 2.1, 15.28], [-9.07, 1.05, 18.29], [-10.89, -0.0, 19.73], [-10.89, 2.1, 21.16], [-9.01, 1.06, 24.19], [-10.91, 0.04, 25.55], [-10.88, 2.11, 26.98], [-5.45, 1.04, 6.52], [-7.27, -0.01, 7.96], [-7.26, 2.09, 9.4], [-5.44, 1.05, 12.41], [-7.26, -0.0, 13.84], [-7.26, 2.1, 15.28], [-5.44, 1.05, 18.29], [-7.26, -0.0, 19.73], [-7.26, 2.1, 21.16], [-5.45, 1.06, 24.14], [-7.2, -0.0, 25.64], [-7.2, 2.14, 27.05], [-7.26, 4.18, 6.52], [-9.08, 3.13, 7.96], [-9.08, -1.06, 9.4], [-7.26, 4.19, 12.41], [-9.07, 3.14, 13.84], [-9.07, -1.05, 15.28], [-7.26, 4.19, 18.29], [-9.07, 3.14, 19.73], [-9.07, -1.05, 21.16], [-7.27, 4.22, 24.18], [-9.07, 3.13, 25.61], [-9.08, -1.03, 27.08], [-1.82, 1.04, 6.52], [-3.64, -0.01, 7.96], [-3.63, 2.09, 9.4], [-1.81, 1.05, 12.41], [-3.63, -0.0, 13.84], [-3.63, 2.1, 15.28], [-1.81, 1.05, 18.29], [-3.63, -0.0, 19.73], [-3.63, 2.1, 21.16], [-1.8, 1.07, 24.15], [-3.65, 0.03, 25.56], [-3.65, 2.11, 27.03], [-3.63, 4.18, 6.52], [-5.45, 3.13, 7.96], [-5.45, -1.06, 9.4], [-3.63, 4.19, 12.41], [-5.44, 3.14, 13.84], [-5.44, -1.05, 15.28], [-3.63, 4.19, 18.29], [-5.44, 3.14, 19.73], [-5.44, -1.05, 21.16], [-3.57, 4.21, 24.14], [-5.4, 3.2, 25.53], [-5.39, -1.04, 27.01], [-10.89, -2.1, 6.52], [-0.01, 6.27, 7.96], [-0.0, 2.09, 9.4], [-10.89, -2.1, 12.41], [0.0, 0.0, 13.84], [-0.0, 2.1, 15.28], [-10.89, -2.1, 18.29], [0.0, 0.0, 19.73], [-0.0, 2.1, 21.16], [-10.82, -2.07, 24.13], [-12.63, -3.1, 25.54], [-12.67, -1.04, 27.03], [-0.0, 4.18, 6.52], [-1.82, 3.13, 7.96], [-1.82, 5.23, 9.4], [-0.0, 4.19, 12.41], [-1.81, 3.14, 13.84], [-1.81, 5.24, 15.28], [-0.0, 4.19, 18.29], [-1.81, 3.14, 19.73], [-1.81, 5.24, 21.16], [-0.01, 4.2, 24.15], [-1.79, 3.11, 25.62], [-1.77, 5.28, 26.99], [-2.81, 2.13, 50.76], [-2.57, 0.23, 51.06], [-2.54, 4.03, 51.08], [-0.77, 2.12, 50.38], [-4.67, 2.14, 50.04], [-10.53, -1.01, 50.19], [-0.96, 2.13, 48.82], [-2.59, 2.14, 48.72], [-10.73, -1.03, 48.5], [-0.39, 0.95, 47.92], [-0.36, 3.31, 47.94], [-4.36, 2.13, 47.68], [-11.83, -1.02, 46.59], [-3.09, 3.3, 46.21], [-3.08, 0.95, 46.22], [-5.46, 2.13, 45.94], [-0.82, 2.15, 45.43], [-2.4, 2.13, 45.36], [-5.63, 2.13, 44.33], [-11.45, -1.03, 44.27], [-2.57, 2.12, 43.76], [-0.75, 4.1, 43.45], [-0.72, 0.16, 43.48], [-0.44, 2.13, 43.12], [-3.76, 2.13, 42.01], [-11.93, 0.16, 41.67], [-11.94, -2.2, 41.66], [-1.63, 2.13, 41.37], [-5.46, 2.15, 40.86], [-11.28, -1.02, 40.8], [-1.8, 2.13, 39.76], [-3.38, 2.11, 39.7], [-11.44, -1.03, 39.19], [-1.15, 0.96, 38.88], [-1.12, 3.31, 38.91], [-5.08, 2.13, 38.56], [-12.63, -1.02, 37.44], [-3.86, 3.3, 37.1], [-3.87, 0.95, 37.09], [-10.5, -1.02, 36.8], [-1.62, 2.15, 36.29], [-3.21, 2.13, 36.23], [-10.67, -1.02, 35.2], [-12.25, -1.03, 35.14], [-3.35, 2.14, 34.62], [-1.5, 4.1, 34.36], [-1.51, 0.17, 34.36], [-1.25, 2.13, 33.95], [-4.49, 2.13, 32.86], [-12.65, 0.16, 32.64], [-0.07, 0.95, 32.52], [-2.39, 2.19, 32.13], [-10.48, -1.1, 31.82], [-12.09, -1.0, 31.69], [-2.56, 2.13, 30.46], [-4.18, 2.03, 30.54], [-12.22, -0.89, 30.13], [-1.87, 0.92, 29.69], [-2.12, 3.36, 29.57], [-10.2, -1.02, 29.71], [-7.05, -1.01, 50.76], [-6.8, 3.37, 51.06], [-6.78, 0.89, 51.08], [-5.01, -1.03, 50.38], [-8.9, -1.0, 50.04], [-2.06, 5.27, 50.19], [-5.19, -1.02, 48.82], [-6.82, -1.0, 48.72], [-2.26, 5.26, 48.5], [-4.62, 4.09, 47.92], [-4.6, 0.17, 47.94], [-8.6, -1.02, 47.68], [-3.36, 5.27, 46.59], [-7.33, 0.16, 46.21], [-7.31, 4.09, 46.22], [-9.7, -1.02, 45.94], [-5.06, -0.99, 45.43], [-6.64, -1.02, 45.36], [-9.87, -1.02, 44.33], [-2.98, 5.26, 44.27], [-6.81, -1.03, 43.76], [-4.98, 0.96, 43.45], [-4.96, 3.31, 43.48], [-4.67, -1.01, 43.12], [-8.0, -1.02, 42.01], [-3.46, 0.16, 41.67], [-3.47, 4.09, 41.66], [-5.86, -1.02, 41.37], [-9.69, -0.99, 40.86], [-2.81, 5.27, 40.8], [-6.03, -1.02, 39.76], [-7.61, -1.03, 39.7], [-2.97, 5.26, 39.19], [-5.39, 4.1, 38.88], [-5.36, 0.16, 38.91], [-9.31, -1.01, 38.56], [-4.16, -1.02, 37.44], [-8.1, 0.16, 37.1], [-8.11, 4.09, 37.09], [-2.03, 5.27, 36.8], [-5.86, -0.99, 36.29], [-7.44, -1.02, 36.23], [-2.2, 5.27, 35.2], [-3.78, 5.26, 35.14], [-7.59, -1.0, 34.62], [-5.73, 0.96, 34.36], [-5.75, 3.31, 34.36], [-5.48, -1.01, 33.96], [-8.73, -1.02, 32.87], [-4.18, 0.16, 32.65], [-4.31, 4.09, 32.52], [-6.61, -0.95, 32.14], [-2.01, 5.19, 31.83], [-3.62, 5.28, 31.71], [-6.78, -1.02, 30.48], [-8.4, -1.12, 30.58], [-3.78, -0.89, 30.14], [-6.1, 4.06, 29.71], [-6.37, 0.21, 29.56], [-1.76, 5.27, 29.72], [-11.28, 2.13, 50.76], [-11.04, 0.23, 51.06], [-11.01, -2.25, 51.08], [-9.24, 2.12, 50.38], [-0.43, 5.29, 50.04], [-6.29, 2.13, 50.19], [-9.43, 2.13, 48.82], [-11.06, 2.14, 48.72], [-6.49, 2.12, 48.5], [-8.86, 0.95, 47.92], [-8.83, 3.31, 47.94], [-0.13, 5.27, 47.68], [-7.59, 2.13, 46.59], [-11.56, 3.3, 46.21], [-11.55, 0.95, 46.22], [-1.23, 5.27, 45.94], [-9.29, 2.15, 45.43], [-10.87, 2.13, 45.36], [-1.4, 5.27, 44.33], [-7.21, 2.11, 44.27], [-11.04, 2.12, 43.76], [-9.22, -2.19, 43.45], [-9.19, 0.16, 43.48], [-8.91, 2.13, 43.12], [-12.23, 2.13, 42.01], [-7.7, 3.3, 41.67], [-7.7, 0.95, 41.66], [-10.1, 2.13, 41.37], [-1.22, 5.3, 40.86], [-7.04, 2.13, 40.8], [-10.27, 2.13, 39.76], [-11.85, 2.11, 39.7], [-7.21, 2.12, 39.19], [-9.62, 0.96, 38.88], [-9.59, 3.31, 38.91], [-0.84, 5.27, 38.56], [-8.4, 2.13, 37.44], [-12.33, -2.99, 37.1], [-12.34, 0.95, 37.09], [-6.26, 2.13, 36.8], [-10.09, 2.15, 36.29], [-11.68, 2.13, 36.23], [-6.43, 2.13, 35.2], [-8.02, 2.11, 35.14], [-11.82, 2.14, 34.62], [-9.97, -2.19, 34.36], [-9.98, 0.16, 34.36], [-9.72, 2.13, 33.96], [-0.26, 5.27, 32.87], [-8.41, 3.3, 32.66], [-8.55, 0.95, 32.53], [-10.85, 2.19, 32.14], [-6.25, 2.04, 31.82], [-7.86, 2.14, 31.71], [-11.02, 2.13, 30.47], [-12.64, 2.03, 30.54], [-8.02, 2.25, 30.15], [-10.33, 0.92, 29.71], [-10.58, 3.36, 29.57], [-6.01, 2.12, 29.71]], "relaxed_positions_A": [[-9.08, 1.04, 6.52], [-10.89, -0.01, 7.96], [-10.89, 2.09, 9.4], [-9.07, 1.05, 12.41], [-10.89, 0.0, 13.84], [-10.89, 2.1, 15.28], [-9.07, 1.05, 18.29], [-10.89, 0.0, 19.73], [-10.89, 2.1, 21.16], [-9.02, 1.05, 24.18], [-10.9, 0.03, 25.56], [-10.89, 2.11, 26.98], [-5.45, 1.04, 6.52], [-7.27, -0.01, 7.96], [-7.26, 2.09, 9.4], [-5.44, 1.05, 12.41], [-7.26, 0.0, 13.84], [-7.26, 2.1, 15.28], [-5.44, 1.05, 18.29], [-7.26, 0.0, 19.73], [-7.26, 2.1, 21.16], [-5.46, 1.06, 24.14], [-7.21, -0.0, 25.64], [-7.21, 2.13, 27.05], [-7.26, 4.18, 6.52], [-9.08, 3.13, 7.96], [-9.08, -1.06, 9.4], [-7.26, 4.19, 12.41], [-9.07, 3.14, 13.84], [-9.07, -1.05, 15.28], [-7.26, 4.19, 18.29], [-9.07, 3.14, 19.73], [-9.07, -1.05, 21.16], [-7.27, 4.22, 24.18], [-9.07, 3.13, 25.61], [-9.08, -1.04, 27.08], [-1.82, 1.04, 6.52], [-3.64, -0.01, 7.96], [-3.63, 2.09, 9.4], [-1.81, 1.05, 12.41], [-3.63, 0.0, 13.84], [-3.63, 2.1, 15.28], [-1.81, 1.05, 18.29], [-3.63, 0.0, 19.73], [-3.63, 2.1, 21.16], [-1.8, 1.06, 24.13], [-3.65, 0.02, 25.56], [-3.63, 2.1, 27.02], [-3.63, 4.18, 6.52], [-5.45, 3.13, 7.96], [-5.45, -1.06, 9.4], [-3.63, 4.19, 12.41], [-5.44, 3.14, 13.84], [-5.44, -1.05, 15.28], [-3.63, 4.19, 18.29], [-5.44, 3.14, 19.73], [-5.44, -1.05, 21.16], [-3.58, 4.2, 24.14], [-5.4, 3.18, 25.55], [-5.39, -1.04, 27.01], [-10.89, -2.1, 6.52], [-0.01, 6.27, 7.96], [-0.0, 2.09, 9.4], [-10.89, -2.1, 12.41], [0.0, 0.0, 13.84], [0.0, 2.1, 15.28], [-10.89, -2.1, 18.29], [0.0, 0.0, 19.73], [0.0, 2.1, 21.16], [-10.83, -2.07, 24.13], [-12.64, -3.11, 25.54], [-12.68, -1.05, 27.02], [-0.0, 4.18, 6.52], [-1.82, 3.13, 7.96], [-1.82, 5.23, 9.4], [0.0, 4.19, 12.41], [-1.81, 3.14, 13.84], [-1.81, 5.24, 15.28], [0.0, 4.19, 18.29], [-1.81, 3.14, 19.73], [-1.81, 5.24, 21.16], [-0.01, 4.19, 24.14], [-1.79, 3.11, 25.61], [-1.78, 5.27, 26.99], [-2.82, 2.13, 50.78], [-2.57, 0.23, 51.08], [-2.55, 4.03, 51.1], [-0.78, 2.12, 50.4], [-4.67, 2.14, 50.06], [-10.53, -1.01, 50.21], [-0.96, 2.13, 48.85], [-2.59, 2.14, 48.74], [-10.73, -1.03, 48.53], [-0.39, 0.95, 47.95], [-0.37, 3.31, 47.97], [-4.37, 2.13, 47.7], [-11.83, -1.02, 46.61], [-3.1, 3.3, 46.23], [-3.08, 0.95, 46.24], [-5.47, 2.13, 45.97], [-0.83, 2.16, 45.45], [-2.41, 2.13, 45.39], [-5.64, 2.13, 44.36], [-11.45, -1.03, 44.3], [-2.58, 2.12, 43.78], [-0.75, 4.1, 43.47], [-0.73, 0.16, 43.5], [-0.44, 2.13, 43.15], [-3.77, 2.13, 42.03], [-11.94, 0.16, 41.7], [-11.94, -2.19, 41.68], [-1.63, 2.13, 41.4], [-5.46, 2.16, 40.88], [-11.28, -1.02, 40.82], [-1.8, 2.13, 39.79], [-3.39, 2.11, 39.73], [-11.45, -1.03, 39.21], [-1.16, 0.96, 38.9], [-1.13, 3.31, 38.93], [-5.08, 2.13, 38.58], [-12.64, -1.02, 37.46], [-3.87, 3.3, 37.13], [-3.88, 0.95, 37.12], [-10.5, -1.02, 36.83], [-1.63, 2.16, 36.31], [-3.21, 2.13, 36.25], [-10.67, -1.02, 35.22], [-12.26, -1.03, 35.16], [-3.35, 2.14, 34.64], [-1.51, 4.1, 34.37], [-1.51, 0.16, 34.37], [-1.24, 2.13, 33.99], [-4.49, 2.13, 32.91], [-12.65, 0.17, 32.67], [-0.06, 0.95, 32.56], [-2.37, 2.18, 32.11], [-10.48, -1.08, 31.85], [-12.09, -1.0, 31.73], [-2.55, 2.13, 30.44], [-4.18, 2.04, 30.53], [-12.25, -0.91, 30.17], [-1.91, 0.92, 29.63], [-2.12, 3.36, 29.52], [-10.21, -1.01, 29.77], [-7.05, -1.01, 50.78], [-6.81, 3.37, 51.08], [-6.78, 0.89, 51.1], [-5.01, -1.03, 50.4], [-8.91, -1.0, 50.06], [-2.07, 5.27, 50.21], [-5.2, -1.02, 48.85], [-6.83, -1.0, 48.74], [-2.26, 5.26, 48.53], [-4.63, 4.09, 47.95], [-4.6, 0.17, 47.97], [-8.6, -1.01, 47.7], [-3.36, 5.27, 46.61], [-7.33, 0.16, 46.23], [-7.32, 4.09, 46.24], [-9.7, -1.02, 45.97], [-5.06, -0.99, 45.45], [-6.64, -1.02, 45.39], [-9.87, -1.02, 44.36], [-2.98, 5.26, 44.3], [-6.81, -1.03, 43.78], [-4.99, 0.96, 43.47], [-4.96, 3.31, 43.5], [-4.68, -1.01, 43.15], [-8.0, -1.02, 42.03], [-3.47, 0.16, 41.7], [-3.47, 4.09, 41.68], [-5.87, -1.02, 41.4], [-9.7, -0.99, 40.88], [-2.81, 5.27, 40.82], [-6.04, -1.02, 39.79], [-7.62, -1.03, 39.73], [-2.98, 5.26, 39.21], [-5.39, 4.1, 38.9], [-5.36, 0.16, 38.93], [-9.31, -1.01, 38.58], [-4.17, -1.02, 37.46], [-8.1, 0.16, 37.13], [-8.11, 4.09, 37.12], [-2.03, 5.27, 36.83], [-5.86, -0.99, 36.31], [-7.45, -1.02, 36.25], [-2.2, 5.27, 35.22], [-3.79, 5.26, 35.16], [-7.59, -1.0, 34.64], [-5.74, 0.96, 34.37], [-5.75, 3.31, 34.37], [-5.48, -1.01, 33.99], [-8.72, -1.02, 32.91], [-4.18, 0.16, 32.68], [-4.29, 4.09, 32.57], [-6.58, -0.96, 32.11], [-2.01, 5.21, 31.85], [-3.63, 5.28, 31.74], [-6.78, -1.02, 30.46], [-8.4, -1.11, 30.58], [-3.8, -0.91, 30.18], [-6.16, 4.06, 29.62], [-6.37, 0.22, 29.51], [-1.77, 5.27, 29.77], [-11.29, 2.13, 50.78], [-11.04, 0.23, 51.08], [-11.02, -2.25, 51.1], [-9.25, 2.12, 50.4], [-0.44, 5.29, 50.06], [-6.3, 2.13, 50.21], [-9.43, 2.13, 48.85], [-11.06, 2.14, 48.74], [-6.5, 2.12, 48.53], [-8.86, 0.95, 47.95], [-8.84, 3.31, 47.97], [-0.13, 5.27, 47.7], [-7.6, 2.13, 46.61], [-11.57, 3.3, 46.23], [-11.55, 0.95, 46.24], [-1.23, 5.27, 45.97], [-9.3, 2.16, 45.45], [-10.88, 2.13, 45.39], [-1.4, 5.27, 44.36], [-7.22, 2.11, 44.3], [-11.05, 2.12, 43.78], [-9.22, -2.19, 43.47], [-9.2, 0.16, 43.5], [-8.91, 2.13, 43.15], [-12.24, 2.13, 42.03], [-7.7, 3.3, 41.7], [-7.71, 0.95, 41.68], [-10.1, 2.13, 41.4], [-1.23, 5.3, 40.88], [-7.05, 2.13, 40.82], [-10.27, 2.13, 39.79], [-11.85, 2.11, 39.73], [-7.21, 2.12, 39.21], [-9.63, 0.96, 38.9], [-9.6, 3.31, 38.93], [-0.85, 5.27, 38.58], [-8.4, 2.13, 37.46], [-12.34, -2.99, 37.13], [-12.35, 0.95, 37.12], [-6.27, 2.13, 36.83], [-10.1, 2.16, 36.31], [-11.68, 2.13, 36.25], [-6.44, 2.13, 35.22], [-8.02, 2.11, 35.16], [-11.82, 2.14, 34.64], [-9.98, -2.19, 34.37], [-9.99, 0.16, 34.38], [-9.71, 2.13, 34.0], [-0.25, 5.27, 32.91], [-8.4, 3.31, 32.69], [-8.52, 0.95, 32.58], [-10.82, 2.19, 32.11], [-6.24, 2.06, 31.84], [-7.86, 2.14, 31.75], [-11.01, 2.13, 30.45], [-12.63, 2.04, 30.53], [-8.04, 2.23, 30.19], [-10.37, 0.92, 29.62], [-10.59, 3.37, 29.53], [-6.02, 2.12, 29.77]], "largest_force_eV_per_A": 0.068}, "notes_on_the_results": {"warnings": ["In the slab of HfSiO₄, the elements' potentials have shifted from the bulk's by amounts that differ by 0.55 eV, and their mean places its edges."]}, "run_times": ["structure search with the learned potential PET-MAD and D3 (264 atoms): 917 s on 16 vCPUs (AMD EPYC).", "r²SCAN+rVV10 potentials and edges of a bulk crystal in our DFT code, 2 runs (3 to 12 atoms): 5 to 7 s each on 16 vCPUs (AMD EPYC).", "HSE06 band edges of a bulk crystal in our DFT code, 2 runs (3 to 12 atoms): 8 to 29 s each on 16 vCPUs (AMD EPYC, Intel Xeon).", "r²SCAN+rVV10 relaxation of a slab in our DFT code, 3 runs (84 to 264 atoms): 56 to 2,318 s each on 16 vCPUs (AMD EPYC, Intel Xeon).", "r²SCAN+rVV10 single point of a slab in our DFT code, 3 runs (84 to 264 atoms): 52 to 448 s each on 16 vCPUs (AMD EPYC)."]}